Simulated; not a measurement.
{"material": "I4₁/amd HfSiO₄(101) on I4/mmm OsAl₂(101)", "family": "junctions of semiconductors and insulators", "design": {"substrate": "OsAl2", "film": "HfSiO4", "fit": 1}, "method": "One abrupt interface between two stoichiometric slabs in vacuum, at 0 K, with the film strained to the substrate. Indices are on the axes of each space group's standard setting. Each crystal was relaxed beforehand in r²SCAN+rVV10 in VASP. The learned potential PET-MAD ranked its faces and endings, and with D3 chose the arrangement, and but for magnetic metals and some other magnets set the film's thinning and inner displacements and each slab's far face, which DFT holds as they are. r²SCAN+rVV10 in our DFT code (PAW, 480 eV, dipole correction) relaxed up to 6 Å on each side of the interface, and the same atoms of each slab alone, for up to three pairs of endings. The values are those of the pair with the highest work of separation less the cost of its two cuts, which is the potential's less what the bare slabs gain in DFT. Band edges are those of the unstrained bulk crystals in HSE06, plus any spin–orbit shift from r²SCAN in VASP, lined up by the atoms' potentials in each slab's middle, and followed to the interface along any field there.", "check_against_measurements": {"summary": "The valence offsets were compared with published measurements on 103 pairs, whatever face was measured, and the conduction offsets on 40, many of them derived from measured gaps. They were 0.91 and 0.93 eV off (root mean square). Half of the valence offsets were within 0.38 eV, but 19 missed by over 1 eV, and the worst by 3.9 eV. Sorted afterwards, those with a face that is said to be made neutral by a partly filled plane, or with a warning of a field, did no better than predicting no change, and those with a gap of over 6 eV were about 1.2 eV off. The work and the dipole are unchecked. About a fifth of the library was added after this comparison: most of its magnets, ordered alloys and semimetals, every crystal of over 24 atoms, and those with Pr, Nd or a noble gas.", "properties": {"valence offset": {"bar": "missed, with a mean error in a change of 0.92 eV, against a bar of 0.35 and 1.76 for predicting no change", "least_change_taken_as_resolved": "0.95 eV"}, "conduction offset": {"bar": "missed, with a mean error in a change of 0.70 eV, against a bar of 0.35 and 1.42 for predicting no change", "least_change_taken_as_resolved": "0.95 eV"}}}, "known_limit": "Our DFT code often warns that a k-mesh, which is shifted off Γ, lacks the crystal's symmetry. For 107 bulk crystals with that warning, the HSE06 gaps were within 0.1 eV of VASP's. Its effect on the slabs is untested.", "warnings": ["Nothing tests how far the two crystals would react in time, or whether this interface could be grown. Other faces, endings or oxygen contents can give very different values."], "caution": "Some of these results are doubtful; see the notes after them.", "substrate": {"formula": "OsAl2", "space_group": "I4/mmm", "lattice_lengths_A": [3.149, 3.149, 8.285], "face": "(101)", "cells_in_the_ending": 1, "outer_planes_before_relaxing": "Al, Os at 1.0 Å, Al at 2.0 Å, Al at 2.9 Å", "on_the_relaxed_bare_face": "each element's outermost atom lies at a depth of 0.0 Å for Al and 0.9 Å for Os", "hse06_gap_eV": 1.03, "r2scan_rvv10_gap_without_spin_orbit_coupling_eV": 0.5, "spin_orbit_coupling_included": true, "bare_ionisation_energy_eV": 4.52, "bare_electron_affinity_eV": 3.48}, "film": {"formula": "HfSiO4", "space_group": "I4_1/amd", "lattice_lengths_A": [6.557, 6.557, 5.963], "face": "(101)", "cells_in_the_ending": 1, "outer_planes_before_relaxing": "Hf, O₃ at 0.4 Å, SiO at 1.1 Å, SiO at 2.2 Å", "on_the_relaxed_bare_face": "each element's outermost atom lies at a depth of 0.0 Å for O, 0.3 Å for Hf and 0.8 Å for Si", "note": "The lattice lengths are the unstrained crystal's, and the bare levels the strained film's.", "hse06_gap_eV": 7.29, "r2scan_rvv10_gap_without_spin_orbit_coupling_eV": 6.06, "spin_orbit_coupling_included": true, "bare_ionisation_energy_eV": 7.53, "bare_electron_affinity_eV": 0.24}, "fit": "2 cells of HfSiO₄(101) on 4 of OsAl₂(101), with [010] along [010], in 55.8 Å² and 216 atoms; the film is strained by +0.0% and −4.0% in the plane and +1.3% along its normal", "values": {"valence_offset_eV": -4.43, "conduction_offset_eV": 1.83, "work_of_separation_J_per_m2": 2.51, "shortest_distance_across_A": 1.79, "interface_dipole_eV": -1.42, "alignment": "straddling (type I), with the lower conduction edge in OsAl₂ and the higher valence edge in OsAl₂"}, "standard_errors": {}, "definitions": {"valence_offset_eV": "The film's valence edge less the substrate's.", "conduction_offset_eV": "The film's conduction edge less the substrate's.", "work_of_separation_J_per_m2": "The energy to part the interface into two relaxed slabs, with the film still strained.", "shortest_distance_across_A": "The shortest distance between an atom of the substrate and one of the film.", "interface_dipole_eV": "How far joining raises the film's levels against the substrate's, from where a common vacuum level puts them."}, "search": ["the learned potential PET-MAD, with D3's dispersion, relaxed 32 placings, and has a work of separation of 2.79 J/m² for this one", "OsAl₂ ends, before relaxing and in one cell of its face, in Al, Os at 1.0 Å, Al at 2.0 Å, Al at 2.9 Å", "HfSiO₄ ends, before relaxing and in one cell of its face, in Hf, O₃ at 0.4 Å, SiO at 1.1 Å, SiO at 2.2 Å"], "other_endings": [], "bonding": "shortest distance across 1.79 Å (O–Al, the film's atom first); contacts within 1.17 times their covalent radii and 0.7 Å of both atoms' shortest: O–Al 10.7 per nm² at 1.79–1.97 Å, Hf–Os 3.6 per nm² at 2.76 Å", "structure": {"cell_A": [[-6.298, 0.0, 0.0], [0.0, -8.863, 0.0], [0.0, 0.0, 60.48]], "symbols": "Al Os Al Al Os Al Al Os Al Al Os Al Al Os Al Al Os Al Al Os Al Al Os Al Al Os Al Al Os Al Al Os Al Al Os Al Al Os Al Al Os Al Al Os Al Al Os Al Al Os Al Al Os Al Al Os Al Al Os Al Al Os Al Al Os Al Al Os Al Al Os Al Al Os Al Al Os Al Al Os Al Al Os Al Al Os Al Al Os Al Al Os Al Al Os Al Hf O O O O Si Si O O O O Hf Hf O O O O Si Si O O O O Hf Hf O O O O Si Si O O O O Hf Hf O O O O Si Si O O O O Hf Hf O O O O Si Si O O O O Hf Hf O O O O Si Si O O O O Hf Hf O O O O Si Si O O O O Hf Hf O O O O Si Si O O O O Hf Hf O O O O Si Si O O O O Hf Hf O O O O Si Si O O O O Hf", "substrate_atoms": 96, "positions_from_the_learned_potential_A": [[-3.15, -3.67, 7.66], [-3.15, -0.95, 8.64], [-4.72, -2.76, 9.58], [-4.72, -0.31, 10.5], [-3.15, -2.11, 11.58], [-4.72, -3.92, 12.54], [-4.72, -1.46, 13.51], [-3.15, -3.27, 14.51], [-3.15, -0.65, 15.5], [-4.72, -2.58, 16.45], [-3.15, -4.39, 17.45], [-3.15, -1.77, 18.45], [-4.72, -3.7, 19.4], [-4.72, -1.08, 20.4], [-3.15, -2.88, 21.39], [-3.15, -0.38, 22.34], [-4.72, -2.19, 23.34], [-3.15, -4.0, 24.34], [-3.15, -1.54, 25.3], [-4.72, -3.33, 26.25], [-4.74, -0.76, 27.26], [-3.0, -2.66, 28.36], [-4.67, -4.46, 29.08], [-4.63, -1.82, 30.14], [-0.0, -3.67, 7.66], [-6.3, -0.95, 8.64], [-1.57, -2.76, 9.58], [-1.57, -0.31, 10.5], [-6.3, -2.11, 11.58], [-1.57, -3.92, 12.54], [-1.57, -1.46, 13.51], [-6.3, -3.27, 14.51], [-6.3, -0.65, 15.5], [-1.57, -2.58, 16.45], [-6.3, -4.39, 17.45], [-6.3, -1.77, 18.45], [-1.57, -3.7, 19.4], [-1.57, -1.08, 20.4], [-6.3, -2.88, 21.39], [-6.3, -0.38, 22.34], [-1.57, -2.19, 23.34], [-6.3, -4.0, 24.34], [-0.01, -1.54, 25.3], [-1.57, -3.34, 26.28], [-1.58, -0.68, 27.3], [-0.13, -2.67, 28.43], [-1.6, -4.61, 29.21], [-1.76, -0.22, 30.94], [-1.57, -8.1, 7.66], [-1.57, -5.38, 8.64], [-3.15, -7.19, 9.58], [-3.15, -4.74, 10.5], [-1.57, -6.54, 11.58], [-3.15, -8.36, 12.54], [-3.15, -5.89, 13.51], [-1.57, -7.7, 14.51], [-1.57, -5.08, 15.5], [-3.15, -7.01, 16.45], [-1.57, -8.82, 17.45], [-1.57, -6.2, 18.45], [-3.15, -8.13, 19.4], [-3.15, -5.51, 20.4], [-1.57, -7.32, 21.39], [-1.57, -4.82, 22.34], [-3.15, -6.63, 23.34], [-1.57, -8.43, 24.34], [-1.57, -5.98, 25.3], [-3.16, -7.76, 26.25], [-3.13, -5.19, 27.26], [-1.46, -7.1, 28.43], [-3.21, -0.03, 29.08], [-3.25, -6.25, 30.14], [-4.72, -8.1, 7.66], [-4.72, -5.38, 8.64], [-6.3, -7.19, 9.58], [-6.3, -4.74, 10.5], [-4.72, -6.54, 11.58], [-6.3, -8.36, 12.54], [-6.3, -5.89, 13.51], [-4.72, -7.7, 14.51], [-4.72, -5.08, 15.5], [-6.3, -7.01, 16.45], [-4.72, -8.82, 17.45], [-4.72, -6.2, 18.45], [-6.3, -8.13, 19.4], [-6.3, -5.51, 20.4], [-4.72, -7.32, 21.39], [-4.72, -4.82, 22.34], [-6.3, -6.63, 23.34], [-4.72, -8.43, 24.34], [-4.73, -5.97, 25.3], [-0.0, -7.77, 26.28], [-6.29, -5.11, 27.3], [-4.88, -7.09, 28.36], [-6.28, -0.17, 29.22], [-6.12, -4.65, 30.94], [-2.36, -6.56, 52.56], [-4.27, -6.85, 52.82], [-0.45, -6.85, 52.82], [-2.36, -8.62, 52.26], [-2.37, -4.65, 51.89], [-2.36, -3.0, 51.99], [-2.37, -8.5, 50.7], [-2.37, -6.85, 50.54], [-2.36, -2.81, 50.32], [-3.54, -0.32, 49.85], [-1.19, -0.31, 49.85], [-2.36, -4.99, 49.55], [-2.36, -1.61, 48.51], [-1.18, -6.33, 48.13], [-3.54, -6.32, 48.13], [-2.37, -3.81, 47.86], [-2.39, -8.67, 47.35], [-2.36, -7.06, 47.31], [-2.36, -3.6, 46.26], [-2.34, -2.0, 46.22], [-2.36, -6.86, 45.71], [-0.39, -8.76, 45.43], [-4.35, -8.74, 45.4], [-2.37, -0.21, 45.1], [-2.36, -5.6, 44.01], [-1.19, -1.48, 43.67], [-3.53, -1.51, 43.7], [-2.37, -7.82, 43.4], [-2.39, -3.82, 42.89], [-2.36, -2.21, 42.85], [-2.36, -7.62, 41.79], [-2.34, -6.01, 41.75], [-2.36, -2.01, 41.24], [-3.54, -8.34, 40.97], [-1.2, -8.32, 40.94], [-2.37, -4.22, 40.63], [-2.36, -0.75, 39.54], [-1.19, -5.49, 39.2], [-3.53, -5.52, 39.24], [-2.37, -2.97, 38.93], [-2.39, -7.83, 38.42], [-2.36, -6.22, 38.38], [-2.36, -2.76, 37.33], [-2.34, -1.16, 37.28], [-2.39, -6.04, 36.77], [-0.39, -7.9, 36.47], [-4.35, -7.95, 36.49], [-2.37, -8.25, 36.18], [-2.38, -4.79, 35.1], [-1.19, -0.69, 34.78], [-3.53, -0.63, 34.62], [-2.42, -7.0, 34.44], [-2.42, -3.02, 33.99], [-2.33, -1.43, 33.92], [-2.35, -6.79, 32.85], [-2.26, -5.17, 32.81], [-2.12, -1.32, 32.3], [-3.61, -7.08, 31.86], [-1.24, -7.7, 32.11], [-2.38, -3.49, 31.66], [-5.51, -2.13, 52.56], [-1.13, -2.42, 52.82], [-3.6, -2.42, 52.82], [-5.51, -4.18, 52.26], [-5.52, -0.22, 51.89], [-5.51, -7.43, 51.99], [-5.51, -4.07, 50.7], [-5.52, -2.42, 50.54], [-5.51, -7.24, 50.32], [-0.39, -4.76, 49.85], [-4.34, -4.74, 49.85], [-5.51, -0.55, 49.55], [-5.51, -6.04, 48.51], [-4.33, -1.89, 48.13], [-0.39, -1.88, 48.13], [-5.52, -8.24, 47.86], [-5.54, -4.24, 47.35], [-5.51, -2.63, 47.31], [-5.51, -8.04, 46.26], [-5.48, -6.43, 46.22], [-5.51, -2.43, 45.71], [-3.54, -4.33, 45.43], [-1.2, -4.31, 45.4], [-5.52, -4.64, 45.1], [-5.51, -1.17, 44.01], [-4.33, -5.91, 43.67], [-0.38, -5.94, 43.7], [-5.52, -3.39, 43.4], [-5.54, -8.25, 42.89], [-5.51, -6.64, 42.85], [-5.51, -3.18, 41.79], [-5.48, -1.58, 41.75], [-5.51, -6.44, 41.24], [-0.39, -3.91, 40.97], [-4.35, -3.89, 40.94], [-5.52, -8.65, 40.63], [-5.51, -5.18, 39.54], [-4.33, -1.06, 39.2], [-0.38, -1.09, 39.24], [-5.52, -7.4, 38.93], [-5.54, -3.4, 38.42], [-5.51, -1.79, 38.38], [-5.51, -7.2, 37.33], [-5.48, -5.59, 37.28], [-5.51, -1.6, 36.77], [-3.54, -3.5, 36.49], [-1.2, -3.49, 36.47], [-5.52, -3.82, 36.18], [-5.5, -0.36, 35.1], [-4.35, -5.05, 34.62], [-0.4, -5.13, 34.79], [-5.47, -2.56, 34.44], [-5.45, -7.45, 33.99], [-5.55, -5.86, 33.92], [-5.53, -2.36, 32.85], [-5.62, -0.74, 32.81], [-5.76, -5.75, 32.3], [-0.35, -3.27, 32.11], [-4.28, -2.65, 31.86], [-5.5, -7.92, 31.66]], "relaxed_positions_A": [[-3.15, -3.67, 7.66], [-3.15, -0.95, 8.64], [-4.72, -2.76, 9.58], [-4.72, -0.31, 10.5], [-3.15, -2.11, 11.58], [-4.72, -3.92, 12.54], [-4.72, -1.46, 13.51], [-3.15, -3.27, 14.51], [-3.15, -0.65, 15.5], [-4.72, -2.58, 16.45], [-3.15, -4.39, 17.45], [-3.15, -1.77, 18.45], [-4.72, -3.7, 19.4], [-4.72, -1.08, 20.4], [-3.15, -2.88, 21.39], [-3.15, -0.38, 22.34], [-4.72, -2.19, 23.34], [-3.15, -4.0, 24.34], [-3.15, -1.51, 25.29], [-4.72, -3.3, 26.27], [-4.72, -0.73, 27.25], [-3.01, -2.66, 28.31], [-4.64, -4.42, 29.13], [-4.61, -1.79, 30.17], [-0.0, -3.67, 7.66], [-6.3, -0.95, 8.64], [-1.57, -2.76, 9.58], [-1.57, -0.31, 10.5], [-6.3, -2.11, 11.58], [-1.57, -3.92, 12.54], [-1.57, -1.46, 13.51], [-6.3, -3.27, 14.51], [-6.3, -0.65, 15.5], [-1.57, -2.58, 16.45], [-6.3, -4.39, 17.45], [-6.3, -1.77, 18.45], [-1.57, -3.7, 19.4], [-1.57, -1.08, 20.4], [-6.3, -2.88, 21.39], [-6.3, -0.38, 22.34], [-1.57, -2.19, 23.34], [-6.3, -4.0, 24.34], [-0.01, -1.52, 25.3], [-1.57, -3.33, 26.29], [-1.61, -0.65, 27.28], [-0.07, -2.65, 28.36], [-1.57, -4.58, 29.24], [-1.78, -0.28, 30.99], [-1.57, -8.1, 7.66], [-1.57, -5.38, 8.64], [-3.15, -7.19, 9.58], [-3.15, -4.74, 10.5], [-1.57, -6.54, 11.58], [-3.15, -8.36, 12.54], [-3.15, -5.89, 13.51], [-1.57, -7.7, 14.51], [-1.57, -5.08, 15.5], [-3.15, -7.01, 16.45], [-1.57, -8.82, 17.45], [-1.57, -6.2, 18.45], [-3.15, -8.13, 19.4], [-3.15, -5.51, 20.4], [-1.57, -7.32, 21.39], [-1.57, -4.82, 22.34], [-3.15, -6.63, 23.34], [-1.57, -8.43, 24.34], [-1.57, -5.95, 25.3], [-3.15, -7.73, 26.27], [-3.15, -5.16, 27.26], [-1.5, -7.08, 28.36], [-3.23, 0.01, 29.13], [-3.27, -6.22, 30.17], [-4.72, -8.1, 7.66], [-4.72, -5.38, 8.64], [-6.3, -7.19, 9.58], [-6.3, -4.74, 10.5], [-4.72, -6.54, 11.58], [-6.3, -8.36, 12.54], [-6.3, -5.89, 13.51], [-4.72, -7.7, 14.51], [-4.72, -5.08, 15.5], [-6.3, -7.01, 16.45], [-4.72, -8.82, 17.45], [-4.72, -6.2, 18.45], [-6.3, -8.13, 19.4], [-6.3, -5.51, 20.4], [-4.72, -7.32, 21.39], [-4.72, -4.82, 22.34], [-6.3, -6.63, 23.34], [-4.72, -8.43, 24.34], [-4.73, -5.95, 25.29], [-0.01, -7.76, 26.29], [-6.26, -5.08, 27.28], [-4.86, -7.09, 28.31], [-6.31, -0.15, 29.24], [-6.09, -4.71, 30.99], [-2.36, -6.62, 52.6], [-4.27, -6.92, 52.86], [-0.45, -6.92, 52.86], [-2.36, -8.68, 52.3], [-2.37, -4.72, 51.93], [-2.36, -3.07, 52.03], [-2.36, -8.56, 50.74], [-2.37, -6.92, 50.58], [-2.36, -2.87, 50.36], [-3.54, -0.39, 49.89], [-1.19, -0.38, 49.89], [-2.36, -5.05, 49.58], [-2.36, -1.67, 48.55], [-1.18, -6.39, 48.17], [-3.53, -6.38, 48.17], [-2.37, -3.87, 47.9], [-2.39, -8.73, 47.39], [-2.36, -7.13, 47.35], [-2.36, -3.67, 46.3], [-2.33, -2.06, 46.26], [-2.36, -6.92, 45.75], [-0.39, -8.83, 45.47], [-4.34, -8.81, 45.44], [-2.36, -0.28, 45.14], [-2.36, -5.67, 44.05], [-1.18, -1.55, 43.71], [-3.53, -1.57, 43.74], [-2.37, -7.89, 43.43], [-2.39, -3.88, 42.93], [-2.36, -2.28, 42.89], [-2.36, -7.68, 41.83], [-2.33, -6.08, 41.79], [-2.36, -2.07, 41.28], [-3.54, -8.41, 41.01], [-1.2, -8.39, 40.98], [-2.36, -4.29, 40.67], [-2.36, -0.82, 39.58], [-1.18, -5.56, 39.24], [-3.53, -5.59, 39.28], [-2.37, -3.03, 38.97], [-2.39, -7.89, 38.46], [-2.36, -6.29, 38.42], [-2.36, -2.83, 37.37], [-2.33, -1.22, 37.32], [-2.39, -6.1, 36.81], [-0.4, -7.98, 36.54], [-4.34, -8.03, 36.56], [-2.36, -8.31, 36.19], [-2.38, -4.85, 35.13], [-1.18, -0.75, 34.83], [-3.53, -0.68, 34.67], [-2.41, -7.05, 34.47], [-2.43, -3.08, 34.08], [-2.32, -1.5, 33.96], [-2.34, -6.84, 32.88], [-2.25, -5.22, 32.87], [-2.1, -1.39, 32.35], [-3.6, -7.11, 31.9], [-1.22, -7.77, 32.17], [-2.39, -3.58, 31.67], [-5.51, -2.19, 52.6], [-1.12, -2.49, 52.86], [-3.6, -2.49, 52.86], [-5.51, -4.25, 52.3], [-5.52, -0.29, 51.93], [-5.51, -7.5, 52.03], [-5.51, -4.13, 50.74], [-5.52, -2.49, 50.58], [-5.51, -7.31, 50.36], [-0.39, -4.82, 49.89], [-4.34, -4.81, 49.89], [-5.51, -0.62, 49.58], [-5.51, -6.11, 48.55], [-4.33, -1.96, 48.17], [-0.39, -1.95, 48.17], [-5.52, -8.31, 47.9], [-5.54, -4.3, 47.39], [-5.51, -2.7, 47.35], [-5.51, -8.1, 46.3], [-5.48, -6.5, 46.26], [-5.51, -2.49, 45.75], [-3.54, -4.4, 45.47], [-1.2, -4.37, 45.44], [-5.51, -4.71, 45.14], [-5.51, -1.24, 44.05], [-4.33, -5.98, 43.71], [-0.38, -6.01, 43.74], [-5.52, -3.45, 43.43], [-5.54, -8.31, 42.93], [-5.51, -6.71, 42.89], [-5.51, -3.25, 41.83], [-5.48, -1.64, 41.79], [-5.51, -6.5, 41.28], [-0.39, -3.98, 41.01], [-4.34, -3.95, 40.98], [-5.51, -8.72, 40.67], [-5.51, -5.25, 39.58], [-4.33, -1.13, 39.24], [-0.38, -1.15, 39.28], [-5.52, -7.47, 38.97], [-5.54, -3.46, 38.46], [-5.51, -1.86, 38.42], [-5.51, -7.26, 37.37], [-5.48, -5.66, 37.32], [-5.5, -1.67, 36.81], [-3.55, -3.58, 36.56], [-1.19, -3.57, 36.54], [-5.52, -3.88, 36.19], [-5.5, -0.41, 35.13], [-4.36, -5.11, 34.67], [-0.4, -5.19, 34.84], [-5.47, -2.62, 34.47], [-5.44, -7.51, 34.08], [-5.56, -5.93, 33.96], [-5.54, -2.41, 32.88], [-5.62, -0.79, 32.87], [-5.78, -5.82, 32.35], [-0.36, -3.34, 32.17], [-4.27, -2.68, 31.9], [-5.48, -8.01, 31.67]], "largest_force_eV_per_A": 0.04}, "notes_on_the_results": {"warnings": ["Alone, the slab of OsAl₂ has states deep in its gap, as a face that isn't fully reconstructed does. Its bare levels, the dipole and the work may therefore be far from a real surface's, and so may the line-up where the crystals hardly bond.", "In the slab of HfSiO₄, the elements' potentials have shifted from the bulk's by amounts that differ by 0.33 eV, and their mean places its edges.", "The joined cell has next to no gap in r²SCAN, so the offsets depend on how the states there are filled.", "The joined cell has rearranged, moving an atom of Al in OsAl₂ by 1.7 Å, and another search could end elsewhere."]}, "run_times": ["structure search with the learned potential PET-MAD and D3 (216 atoms): 571 s on 16 vCPUs (AMD EPYC).", "r²SCAN+rVV10 potentials and edges of a bulk crystal in our DFT code, 2 runs (3 to 12 atoms): 3 to 7 s each on 16 vCPUs (AMD EPYC).", "HSE06 band edges of a bulk crystal in our DFT code, 2 runs (3 to 12 atoms): 5 to 29 s each on 16 vCPUs (AMD EPYC, Intel Xeon).", "r²SCAN+rVV10 relaxation of a slab in our DFT code, 3 runs (96 to 216 atoms): 70 to 1,019 s each on 16 vCPUs (AMD EPYC, Intel Xeon).", "r²SCAN+rVV10 single point of a slab in our DFT code, 3 runs (96 to 216 atoms): 43 to 568 s each on 16 vCPUs (AMD EPYC, Intel Xeon)."]}